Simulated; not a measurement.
{"property": "how strain changes a point defect's energies", "host": "β-Ga2O3", "formula": "Ga2O3", "defect": "Si on a site of Ga paired with an interstitial O", "symbol": "Si_Ga–O_i", "method": "Plane-wave PAW DFT, in a supercell of 170 sites with one k-point away from Γ, Gaussian smearing of 0.01 eV and no symmetry, at 0 K and without vibrations, dispersion or spin–orbit coupling. Each charge starts from its own lowest site, structure and spin, which a search of many sites, rebonded shapes and random moves had found in r²SCAN and HSE06, without strain and with an older build. HSE06 relaxed the atoms to 0.005 eV/Å without strain, and to 0.01 at each strain of the series. DD-r²SCAN and r²SCAN each moved the atoms again, without strain. Each method has its own lattice and elastic constants, and its cutoff's middle is 510 eV in HSE06, 570 eV in DD-r²SCAN and 570 eV in r²SCAN. DD-r²SCAN is a dielectric-dependent global hybrid on r²SCAN, whose 26.5% of exact exchange is the inverse of r²SCAN's optical permittivity. G₀W₀ gives only the slope of the host's gap, on r²SCAN's orbitals and lattice and among 4×2×2 k-points, and warned that its gap or screening isn't converged. Each relaxed cell was searched for lower electronic states. A strained one starts from the unstrained structure and magnetic order, so another form may come lower under strain. Dipoles come from the stress less the perfect supercell's, averaged over the defect's own symmetry. Charged formation energies have Kumagai and Oba's correction, with r²SCAN's static permittivity and its slope in the strain. Their dipoles take the band edge's own slope, in place of the program's estimated offset.", "known_error": "Against measurements, and as a share of their mean size, HSE06 missed the volumes of 12 dopants in Si, Ge, GaAs and diamond by 20% on average, the pressure shifts of 16 levels in Si, Ge, GaAs and InP by 19%, and the traceless dipoles of 6 defects in Si and diamond by 26%, with every clear sign right. Most of those levels' shifts are largely the band's own. No other host was checked, and so no oxide or nitride.", "definitions": "Strain and stress are positive in tension. The conventional cell's a lies along x and its b in the plane of x and y, and tensors are listed as xx, yy, zz, yz, xz and xy. The elastic dipole is minus the formation energy's slope in the strain, with the atoms' chemical potentials fixed. The relaxation volume is that energy's slope in the pressure, where 1 Å³ is 6.24 meV/GPa. It's the crystal's change of volume at a fixed number of sites. An atom's listed neighbours are only its nearest, and may leave out bonds that are over about a tenth longer. A charged defect's values depend on where its electrons go, and have the Fermi level tied to the valence band's top unless they name the conduction band. Where a strain splits either edge, dipoles and slopes take its mean, while the series takes the highest valence state and the lowest conduction one. Under biaxial strain the crystal is a film on the named plane with a free face, and under uniaxial stress a bar along the named direction with free sides, both by linear elasticity. The values hold only for the printed form and its copies under the host's symmetry. Any form on an unlike site or along an unlike bond wasn't strained, though it can lie close in energy and have slopes of the other sign.", "notes": ["At a biaxial strain of -2% in HSE06, the charge -1 may have changed its form, as an atom moved 0.43 Å."], "host_crystal": {"space_group": "C2/m", "a_b_c_Å": {"HSE06": [12.279, 3.042, 5.808], "DD-r²SCAN": [12.163, 3.017, 5.77], "r²SCAN": [12.256, 3.04, 5.809]}, "β_in_HSE06_degrees": 103.8, "volume_per_atom_Å3": {"HSE06": 10.53, "DD-r²SCAN": 10.28, "r²SCAN": 10.51}, "bulk_modulus_GPa": {"HSE06": 181, "DD-r²SCAN": 197, "r²SCAN": 181}, "elastic_constants_in_HSE06_GPa": {"C11": 246, "C12": 127, "C13": 135, "C15": -19, "C22": 357, "C23": 81, "C25": 14, "C33": 358, "C35": 8, "C44": 52, "C46": 18, "C55": 76, "C66": 99}, "band_gap_eV": {"HSE06": 4.19, "DD-r²SCAN": 5.74, "r²SCAN": 3.02}, "gap_under_pressure_meV_per_GPa": {"HSE06": 46.3, "DD-r²SCAN": 44.7, "r²SCAN": 45.0, "G₀W₀": 53.8}, "dipole_to_add_per_unit_charge_for_the_conduction_band_in_HSE06_eV": [8.4, 7.8, 9.0, 0.0, -0.6, 0.0]}, "states": [{"charge": 1, "net_spin_μB": 0, "structure_in_HSE06": {"point_group_within_0.1_Å": "m", "in_words": "One Si has 4 O at 1.63 to 1.65 Å, and lies 0.31 Å from a site of Ga, which in the perfect crystal has 4 neighbours at a mean 1.84 Å. One O lies between the sites, with 1 O at 1.40 Å and 1 Si at 1.65 Å. The host's other largest moves are O by 0.48 Å.", "nearest_atoms_Å": ["Si -0.49 0.00 -0.66", "O 0.48 0.00 0.66", "O -0.48 0.00 1.69", "O 0.71 0.00 -1.76", "O -1.40 1.36 -0.66", "O -1.40 -1.35 -0.66"]}, "Bader_charges_and_volumes_in_HSE06": "Si +3.30 e and 2.8 Å³; O -0.85 e and 11.0 Å³; the perfect host's Ga +2.01 e and 7.7 Å³; the perfect host's O -1.34 e and 12.4 Å³", "elastic_dipole_eV": {"HSE06": [7.1, 1.4, 16.0, 0.0, -3.4, 0.0], "DD-r²SCAN": [7.3, 1.9, 16.8, 0.0, -4.1, 0.0], "r²SCAN": [6.8, 1.6, 16.1, 0.0, -4.1, 0.0]}, "relaxation_volume_Å3": {"HSE06": 6.9, "DD-r²SCAN": 6.6, "r²SCAN": 6.8}, "relaxation_volume_with_the_Fermi_level_at_the_conduction_band_Å3": {"HSE06": 14.3, "DD-r²SCAN": 13.8, "r²SCAN": 14.0}, "slopes_of_the_formation_energy": {"meV_per_%_of_biaxial_strain": {"(0 0 1)": {"HSE06": 17, "DD-r²SCAN": 21, "r²SCAN": 24}}, "meV_per_%_of_strain_under_uniaxial_stress": {"[1 0 0]": {"HSE06": -5, "DD-r²SCAN": 1, "r²SCAN": 4}}}}, {"charge": -1, "net_spin_μB": 0, "structure_in_HSE06": {"point_group_within_0.1_Å": "1", "in_words": "One Si has 5 O at 1.69 to 1.78 Å, and lies 0.17 Å from a site of Ga, which in the perfect crystal has 4 neighbours at a mean 1.84 Å. One O has 3 Ga at 1.82 to 1.91 Å, and lies 0.53 Å from a site of O, which in the perfect crystal has 3 neighbours at a mean 1.91 Å. One O lies between the sites, with 1 Si at 1.69 Å and 2 Ga at 1.89 to 2.00 Å. The host's other largest moves are Ga by 0.47 Å, O by 0.46 Å and O by 0.31 Å.", "nearest_atoms_Å": ["Si 1.41 -0.89 0.33", "O -1.92 0.51 -0.08", "O 0.47 0.39 -0.26", "O 1.36 -1.35 -1.31", "O 2.55 0.31 0.78", "O 0.25 -1.14 1.61", "O 2.37 -2.34 0.71", "Ga -1.91 0.49 -1.90", "Ga 1.42 1.89 0.39", "Ga -1.78 2.03 1.05", "Ga -1.78 -1.04 1.02", "Ga 1.23 0.47 -2.10", "O 1.23 2.27 -1.44"]}, "Bader_charges_and_volumes_in_HSE06": "Si +3.30 e and 2.8 Å³; O -1.32 e and 11.3 Å³; O -1.50 e and 10.9 Å³", "elastic_dipole_eV": {"HSE06": [6.0, 9.1, 6.9, 0.0, -2.6, -0.8], "DD-r²SCAN": [6.2, 9.7, 7.0, -0.1, -3.0, -0.8], "r²SCAN": [6.2, 9.4, 6.8, -0.1, -2.6, -0.8]}, "relaxation_volume_Å3": {"HSE06": 6.3, "DD-r²SCAN": 6.0, "r²SCAN": 6.4}, "relaxation_volume_with_the_Fermi_level_at_the_conduction_band_Å3": {"HSE06": -1.2, "DD-r²SCAN": -1.2, "r²SCAN": -0.9}, "slopes_of_the_formation_energy": {"meV_per_%_of_biaxial_strain": {"(0 0 1)": {"HSE06": -105, "DD-r²SCAN": -111, "r²SCAN": -109}}, "meV_per_%_of_strain_under_uniaxial_stress": {"[1 0 0]": {"HSE06": -3, "DD-r²SCAN": -1, "r²SCAN": -3}}}}], "levels": [{"transition": "(+1/-1)", "above_the_valence_band_eV": {"HSE06": 2.84, "DD-r²SCAN": 3.53, "r²SCAN": 1.9}, "growth_of_its_distance_from_the_valence_band_meV_per_GPa": {"HSE06": -2, "DD-r²SCAN": -2, "r²SCAN": -1}, "growth_of_its_distance_from_the_conduction_band_meV_per_GPa": {"HSE06": 48, "DD-r²SCAN": 47, "r²SCAN": 46}}], "agreement_of_the_methods": "Each of the defect's volumes and slopes has 3 methods. Of the 7 that aren't close to zero, they agree on every sign, and their range is a median 5% of the largest size.", "series_in_HSE06": {"hydrostatic_pressure": {"volume_change_%": [-1.5, 0.0, 1.5], "pressure_GPa": [2.8, 0.0, -2.63], "band_gap_eV": [4.316, 4.19, 4.065], "charge_+1": {"change_in_formation_energy_meV": [120, 0, -117], "the_same_at_the_conduction_band_meV": [245, 0, -242], "mean_distance_from_Si_to_its_4_nearest_O_Å": [1.63, 1.633, 1.636], "mean_distance_from_O_to_its_1_nearest_O_Å": [1.4, 1.402, 1.404]}, "charge_-1": {"change_in_formation_energy_meV": [104, 0, -106], "mean_distance_from_Si_to_its_5_nearest_O_Å": [1.724, 1.729, 1.734], "mean_distance_from_O_to_its_3_nearest_Ga_Å": [1.87, 1.876, 1.882], "mean_distance_from_O_to_its_1_nearest_Si_Å": [1.69, 1.692, 1.695]}, "(+1/-1)_above_the_valence_band_eV": [2.835, 2.843, 2.849]}, "biaxial_strain_on_(0 0 1)": {"strain_%": [-2.0, -1.0, 0.0, 1.0, 2.0], "stress_GPa": [-7.17, -3.62, 0.0, 3.62, 7.17], "volume_change_per_unit_strain": 1.39, "band_gap_eV": [4.386, 4.293, 4.19, 4.038, 3.861], "rise_of_the_valence_top_beyond_its_mean_slope_meV": [-2, -1, 0, 41, 98], "charge_+1": {"change_in_formation_energy_meV": [-13, -12, 0, 59, 138], "the_same_at_the_conduction_band_meV": [183, 91, 0, -93, -191], "mean_distance_from_Si_to_its_4_nearest_O_Å": [1.627, 1.63, 1.633, 1.637, 1.64], "mean_distance_from_O_to_its_1_nearest_O_Å": [1.399, 1.401, 1.402, 1.403, 1.405]}, "charge_-1": {"change_in_formation_energy_meV": [160, 106, 0, -145, -309], "mean_distance_from_Si_to_its_5_nearest_O_Å": [1.729, 1.725, 1.729, 1.733, 1.737], "mean_distance_from_O_to_its_3_nearest_Ga_Å": [1.894, 1.872, 1.876, 1.881, 1.886], "mean_distance_from_O_to_its_1_nearest_Si_Å": [1.681, 1.688, 1.692, 1.696, 1.702]}, "(+1/-1)_above_the_valence_band_eV": [2.929, 2.902, 2.843, 2.741, 2.619]}, "uniaxial_stress_along_[1 0 0]": {"strain_%": [-1.0, 0.0, 1.0], "stress_GPa": [-1.6, 0.0, 1.59], "volume_change_per_unit_strain": 0.39, "band_gap_eV": [4.221, 4.19, 4.157], "charge_+1": {"change_in_formation_energy_meV": [4, 0, -5], "the_same_at_the_conduction_band_meV": [35, 0, -38], "mean_distance_from_Si_to_its_4_nearest_O_Å": [1.633, 1.633, 1.633], "mean_distance_from_O_to_its_1_nearest_O_Å": [1.402, 1.402, 1.402]}, "charge_-1": {"change_in_formation_energy_meV": [2, 0, -4], "mean_distance_from_Si_to_its_5_nearest_O_Å": [1.728, 1.729, 1.729], "mean_distance_from_O_to_its_3_nearest_Ga_Å": [1.88, 1.876, 1.873], "mean_distance_from_O_to_its_1_nearest_Si_Å": [1.696, 1.692, 1.689]}, "(+1/-1)_above_the_valence_band_eV": [2.842, 2.843, 2.844]}}, "run_times": ["HSE06 relaxation and search for lower states of the perfect supercell, in the DFT code (170 atoms): 29 s on one H200.", "HSE06 relaxation and search for lower states, in the DFT code, 2 runs (171 atoms): 27 to 37 s each on one H200.", "HSE06 relaxations and searches for lower states under strain of the perfect supercell, in the DFT code, 2 runs (170 atoms): 53 to 57 s each on one H200.", "HSE06 relaxations and searches for lower states under strain of the perfect supercell, in the DFT code (170 atoms): 91 s on one H100.", "HSE06 relaxations and searches for lower states under strain, in the DFT code, 2 runs (171 atoms): 173 to 175 s each on one H200.", "DD-r²SCAN relaxation and search for lower states of the perfect supercell, in the DFT code (170 atoms): 42 s on one H200.", "DD-r²SCAN relaxation and search for lower states, in the DFT code, 2 runs (171 atoms): 38 s each on one H200.", "r²SCAN relaxation and search for lower states of the perfect supercell, in the DFT code (170 atoms): 139 s on 8 vCPUs (AMD EPYC).", "r²SCAN relaxation and search for lower states, in the DFT code, 2 runs (171 atoms): 136 to 153 s each on 8 vCPUs (AMD EPYC)."]}